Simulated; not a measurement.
{"film": "amorphous In–Ga–Zn oxide (In:Ga:Zn = 2:1:3)", "defect": "one H in an oxygen vacancy", "series": "Single H atoms in oxygen vacancies in amorphous In–Ga–Zn oxide (In:Ga:Zn = 2:1:3), from site to site", "method": "Plane-wave PAW DFT in our DFT code, at the one k-point (¼, ¼, ¼) and at the film's own fixed lattice. r²SCAN found the structures, with the middle of a smooth cutoff at 330 eV in the searches and then at 540 eV. HSE06, DD-PBE0 and HISS are single points at those structures, at 510 eV. DD-PBE0 has 1/ε∞ = 0.26 of exact exchange, by the film's calculated ε∞, and HISS is a double range-separated hybrid. An even number of electrons was relaxed without spin, and then tested for a lower magnetic state in r²SCAN, but in the hybrids only at saddles with a narrow gap. \"HSE06, relaxed\" is no single point, but has each structure converged again in HSE06. At each charge DFT relaxed starting structures about the site, and for a full shell that stayed there a learned potential proposed more. The lowest form at the site was taken, which needn't be the lowest in the cell. Where hops were searched, it then settled, step by step, into any lower minimum that it reaches with its electrons kept, either over less than 0.2 eV or, if that minimum is no hop away, by a way no higher than its lowest hop. Values are for the settled form unless they say otherwise. Only forms with the H on metal were searched, and a hydroxyl beside trapped electrons may lie lower. Further electrons count as the defect's if a metal within 4.2 Å of the H has a good share of them, so their trap may be a new bond beside it. Some starts at −1 moved metals or an O by 1 to 3 Å to make room for one, and how fast such a form arises is unknown. The learned potential followed up only the first round of those starts, and only where that gave a new or lower form. A hop moves an O or H by over 1.5 Å to another site, or changes what an H is bonded to. It keeps any trapped electrons at every minimum and saddle on its way, and in r²SCAN has a barrier back of at least 0.15 eV. Its barrier is r²SCAN's highest saddle over the start, with no zero-point energy or correction for images. Where it has several, those within 0.1 eV of that one were tested too, and some lower ones, as where its prefactor is large. Its rate adds the waiting time over any of them that lengthens the wait by a quarter or more in some method. An untested one may still be the slowest. A rate is along that one way, and counts no time in any minimum but the start. A hop's end may fall further. A single hop may be undone, so these aren't the activation energies of diffusion. Climbing-image nudged elastic bands (NEBs) ran towards the likeliest neighbouring minima. A saddle was sought at each hump, and any that converged was relaxed down both sides, until saddles, or NEBs with no hump, joined the two ends, or a few rounds had run. The lowest hops found are given, with each sort of end in turn. Rates are from harmonic transition-state theory with quantum modes and no thermal expansion, times Skodje and Truhlar's tunnelling factor for a parabolic barrier. A prefactor is one saddle's rate divided by exp(−barrier/kT), so it includes the zero-point energy, which the barrier leaves out. Every method's rate has r²SCAN's prefactor, in which any other mode within 15 cm⁻¹ of zero counts as 15. The modes are the whole cell's, at the lower cutoff. Structures and charges are r²SCAN's. In, Ga and Zn count as bonded to O within 2.65, 2.35 and 2.5 Å, and to H within 2.45, 2.2 and 2.25. A bond to O is broken or made if it passes that by 0.15 Å on both sides. Coordinates are in Å from the O, the vacant site, the H or the middle of two H.", "film's_making": "The film is modelled by 7 cubic, periodic and stoichiometric cells of 162 atoms, with no surface and no hydrogen of their own. A learned potential cooled each from a melt, at 10 K/ps from 1,900 to 700 K, at no pressure. 3 more of this film's cells were dropped for beginning to crystallise. r²SCAN relaxed the cells to zero pressure, though a cube keeps a shear stress of about 1 GPa, and aged them: it put a vacancy (neutral, and +2) or a proton at each O, or a hydride beside each metal atom, relaxed, undid that and relaxed again, and kept any form that was over 0.04 eV lower with no O–O or metal–metal bond. A wider search can still find lower ones. A sputtered or ALD film isn't made so, and its structure may differ.", "known_errors": "At 34 sites r²SCAN's search was repeated with twice the effort and another seed. Of their 50 lowest barriers, 37 stayed within 0.05 eV. The rest moved by a median of 24%, and three several-fold, mostly as the defect began in another form. At the full cutoff and with opposite finite differences, 12 hops' r²SCAN prefactors moved by 0.08 of a decade (root mean square; 20%), but the harmonic approximation itself wasn't tested. Converged again in cells eight times as large, in r²SCAN at the lower cutoff, 61 barriers moved by 0.10 eV (root mean square; 12% of their mean), and most where the defect rearranges the film widely. Nine more had saddles whose filled level lay over r²SCAN's conduction edge or within 0.3 eV of it, and at least four of those ionised. Even with their electrons kept at the defect, the nine fell by 25% on average (17% in HSE06 at those structures), and two by over 75%. At the same structures, 31 r²SCAN barriers differed in VASP by 0.05 eV (root mean square; 6%). Against the RPA at the same structures, 36 barriers of defects with H were on average 12% lower in r²SCAN, and 7 to 8% in HSE06 and DD-PBE0, while HISS's scattered by 12%. For 24 of bare vacancies, the root mean square difference was 5% in HSE06 and DD-PBE0, 10% in r²SCAN and 14% in HISS.", "lab_check": "We found no measured barrier or rate that is known to be this defect's, so these values are unchecked. Models of films' anneals and transistors' drift that were built on like calculations have missed their tests against measurements.", "cell": {"atoms": "In24 Ga12 Zn36 O90", "side_Å": 12.56, "film's_density_g/cm³": 6.06}, "site": "cell 6, site 119 (In3Zn), an O that was chosen at random, apart from its cell's others", "charges": [{"charge": "+1", "start": {"vacant_O_site_in_the_perfect_film": {"its_metals_(and_how_many_O_each_has)": "In at 2.05 Å (5 O), Zn at 2.16 Å (5 O), In at 2.28 Å (6 O), In at 2.29 Å (6 O)", "Bader_charge_e": -1.27, "electron's_potential_energy_over_the_mean_at_O_eV": 0.33}, "hydrogen_is": "H on metal", "hydrogen": [{"nearest_O_Å": 2.43, "its_metals": "In at 1.79 Å (4 O), In at 2.31 Å (5 O)", "Bader_charge_e": -0.43}]}, "search": "36 relaxations at neighbouring places, 25 NEBs and 36 saddles", "ionising": "It can give electrons to the conduction band, as it becomes a hydroxyl. In r²SCAN the lowest such way found has its top 1.15 eV over the start. That is only an upper bound, and has no rate, since the band lies well over its true edge at this k-point.", "hops": [{"hop": "from H on metal to a hydroxyl", "saddles_on_the_way": 1, "H_moves_Å": [2.9], "film's_change": {"furthest_move": "Ga by 0.43 Å", "bonds_made": "1 Zn–O"}, "saddle": {"its_unstable_mode_moves_most": "H", "hydrogen": [{"nearest_O_Å": 1.377, "next_O_Å": 2.66, "between_those_O_Å": 3.17, "nearest_O's_metals": "Ga at 1.88 Å (4 O), In at 2.13 Å (6 O), In at 2.24 Å (5 O)", "its_metals": "In at 1.85 Å (3 O), In at 2.35 Å (5 O)", "Bader_charge_e": 0.04}], "atoms_within_3.5_Å_of_the_moving_H_xyz": "H 0.00 0.00 0.00; O 0.16 -0.48 1.28; In 0.00 0.32 -1.82; In -1.35 1.15 1.54; In 2.27 -0.64 1.02; O 2.13 -1.14 -1.11; O -1.22 -2.38 -0.98; O -2.30 0.22 -1.71; Zn -2.62 -1.18 -0.33; Ga -0.03 -2.16 2.11; O -2.62 -0.53 1.47; O 0.06 2.76 1.42; Zn 1.72 2.70 0.47; O 2.99 1.24 0.20", "imaginary_wavenumber_cm⁻¹": 973}, "end": {"hydrogen_is": "a hydroxyl", "hydrogen": [{"nearest_O_Å": 0.993, "next_O_Å": 1.81, "between_those_O_Å": 2.77, "nearest_O's_metals": "Ga at 1.94 Å (4 O), In at 2.19 Å (6 O), In at 2.42 Å (5 O)", "Bader_charge_e": 0.61}], "trapped_electrons": {"of_the_highest_filled_level": "In with 4 O has 25% (and gains 0.78 e), In with 5 O has 6% (and gains 0.18 e)", "closest_of_those_metals": "In–In at 3.38 Å, against 3.62 in the perfect film"}}, "end_over_the_start_eV": {"r²SCAN": 0.17, "HSE06": 0.14, "DD-PBE0": 0.17, "HISS": 0.42, "HSE06, relaxed": 0.14}, "barrier_eV": {"r²SCAN": 0.99, "HSE06": 1.01, "DD-PBE0": 1.03, "HISS": 1.17, "HSE06, relaxed": 1.0}, "barrier's_range_across_methods": {"eV": 0.18, "percent_of_their_mean": 18}, "repeats": [{"method": "Exact exchange with RPA correlation in our DFT code, on r²SCAN's orbitals, with a screening cutoff of 200 eV and at the same k-point and structures. The program warns of so coarse a mesh, but in one InGaZnO₄ cell a 2×2×2 one moved a level and two barriers by under 0.01 eV (about 1% of a barrier).", "barrier_eV": 1.13}], "zero-point_change_eV": -0.06, "rates": {"100 °C": {"prefactor_THz": 150.0, "log10_of_the_rate_per_second": {"r²SCAN": 0.9, "HSE06": 0.6, "DD-PBE0": 0.3, "HISS": -1.6, "HSE06, relaxed": 0.6}, "range_in_decades": 2.5, "H's_rate_over_D's": 2.4}, "250 °C": {"prefactor_THz": 81.0, "log10_of_the_rate_per_second": {"r²SCAN": 4.4, "HSE06": 4.2, "DD-PBE0": 4.0, "HISS": 2.6, "HSE06, relaxed": 4.2}, "range_in_decades": 1.8, "H's_rate_over_D's": 1.8}, "400 °C": {"prefactor_THz": 62.0, "log10_of_the_rate_per_second": {"r²SCAN": 6.4, "HSE06": 6.2, "DD-PBE0": 6.1, "HISS": 5.0, "HSE06, relaxed": 6.3}, "range_in_decades": 1.4, "H's_rate_over_D's": 1.6}}}, {"hop": "from H on metal to a hydroxyl", "saddles_on_the_way": 1, "H_moves_Å": [2.15], "film's_change": {"furthest_move": "In by 0.66 Å", "move_over_0.5_Å": "1 In", "bonds_broken": "1 In–O", "bonds_made": "1 In–O and 1 Zn–O"}, "saddle": {"its_unstable_mode_moves_most": "H", "hydrogen": [{"nearest_O_Å": 1.512, "its_metals": "In at 1.85 Å (5 O)", "Bader_charge_e": -0.08}], "atoms_within_3.5_Å_of_the_moving_H_xyz": "H 0.00 0.00 0.00; O 0.34 0.84 -1.21; In -0.52 -1.73 0.39; In -0.85 2.40 -0.43; Zn 1.22 1.25 2.22; Zn 2.25 0.70 -1.68; O -0.44 -2.51 -1.63; O -2.78 -1.31 0.18; Zn 2.84 -1.19 0.29; O 0.88 2.84 0.93; Zn -0.02 0.31 -3.10; O 1.53 -2.66 0.68; O 2.49 -0.24 1.98; O -2.68 1.60 -0.96; O 2.59 -1.31 -1.65; Zn -3.36 0.50 0.58; O -0.43 1.26 3.20; O -0.39 -2.00 2.81", "imaginary_wavenumber_cm⁻¹": 1020}, "end": {"hydrogen_is": "a hydroxyl", "hydrogen": [{"nearest_O_Å": 0.983, "next_O_Å": 2.93, "between_those_O_Å": 3.12, "nearest_O's_metals": "Zn at 2.06 Å (4 O), Zn at 2.17 Å (5 O), In at 2.21 Å (5 O)", "Bader_charge_e": 0.49}], "trapped_electrons": {"of_the_highest_filled_level": "In with 5 O has 23% (and gains 0.77 e)"}}, "end_over_the_start_eV": {"r²SCAN": 0.2, "HSE06": 0.17, "DD-PBE0": 0.21, "HISS": 0.43, "HSE06, relaxed": 0.16}, "barrier_eV": {"r²SCAN": 1.0, "HSE06": 1.06, "DD-PBE0": 1.08, "HISS": 1.26, "HSE06, relaxed": 1.06}, "barrier's_range_across_methods": {"eV": 0.27, "percent_of_their_mean": 25}, "zero-point_change_eV": -0.08, "rates": {"100 °C": {"prefactor_THz": 380.0, "log10_of_the_rate_per_second": {"r²SCAN": 1.1, "HSE06": 0.3, "DD-PBE0": 0.0, "HISS": -2.5, "HSE06, relaxed": 0.3}, "range_in_decades": 3.6, "H's_rate_over_D's": 2.6}, "250 °C": {"prefactor_THz": 170.0, "log10_of_the_rate_per_second": {"r²SCAN": 4.6, "HSE06": 4.1, "DD-PBE0": 3.8, "HISS": 2.1, "HSE06, relaxed": 4.1}, "range_in_decades": 2.6, "H's_rate_over_D's": 1.9}, "400 °C": {"prefactor_THz": 120.0, "log10_of_the_rate_per_second": {"r²SCAN": 6.6, "HSE06": 6.2, "DD-PBE0": 6.0, "HISS": 4.6, "HSE06, relaxed": 6.2}, "range_in_decades": 2.0, "H's_rate_over_D's": 1.7}}}, {"hop": "H moves among the metals", "saddles_on_the_way": 1, "H_moves_Å": [3.89], "film's_change": {"furthest_move": "O by 1.81 Å", "move_over_0.5_Å": "2 O", "bonds_broken": "2 In–O and 1 Ga–O", "bonds_made": "1 In–O, 1 Ga–O and 2 Zn–O"}, "saddle": {"its_unstable_mode_moves_most": "H", "hydrogen": [{"nearest_O_Å": 2.007, "its_metals": "Zn at 1.71 Å (4 O), In at 1.79 Å (5 O), Zn at 1.95 Å (4 O)", "Bader_charge_e": -0.4}], "atoms_within_3.5_Å_of_the_moving_H_xyz": "H 0.00 0.00 0.00; Zn -0.61 1.20 -1.05; In 0.90 0.51 1.46; Zn -0.35 -1.89 -0.34; O 0.18 -0.69 -1.88; O -0.52 2.06 0.83; O -0.03 -1.74 1.60; O 2.37 -1.07 0.71; In 2.32 -0.85 -1.64; O -2.41 1.87 -1.21; O -3.20 -0.63 0.51; O 2.37 2.03 1.41; O 0.01 2.21 -2.66; O 1.08 -3.14 -1.03; O -1.94 -2.68 -1.13", "imaginary_wavenumber_cm⁻¹": 328}, "end": {"hydrogen_is": "H on metal", "hydrogen": [{"nearest_O_Å": 2.335, "its_metals": "Zn at 1.74 Å (4 O), In at 1.89 Å (5 O)", "Bader_charge_e": -0.43}]}, "end_over_the_start_eV": {"r²SCAN": 1.03, "HSE06": 1.16, "DD-PBE0": 1.17, "HISS": 1.36, "HSE06, relaxed": 1.15}, "barrier_eV": {"r²SCAN": 2.26, "HSE06": 2.44, "DD-PBE0": 2.47, "HISS": 2.77, "HSE06, relaxed": 2.43}, "barrier's_range_across_methods": {"eV": 0.51, "percent_of_their_mean": 21}, "zero-point_change_eV": -0.08, "rates": {"100 °C": {"prefactor_THz": 950.0, "log10_of_the_rate_per_second": {"r²SCAN": -15.6, "HSE06": -17.9, "DD-PBE0": -18.3, "HISS": -22.4, "HSE06, relaxed": -17.8}, "range_in_decades": 6.9, "H's_rate_over_D's": 1.0}, "250 °C": {"prefactor_THz": 830.0, "log10_of_the_rate_per_second": {"r²SCAN": -6.9, "HSE06": -8.6, "DD-PBE0": -8.8, "HISS": -11.8, "HSE06, relaxed": -8.5}, "range_in_decades": 4.9, "H's_rate_over_D's": 1.1}, "400 °C": {"prefactor_THz": 800.0, "log10_of_the_rate_per_second": {"r²SCAN": -2.0, "HSE06": -3.3, "DD-PBE0": -3.6, "HISS": -5.8, "HSE06, relaxed": -3.3}, "range_in_decades": 3.8, "H's_rate_over_D's": 1.2}}}]}], "note_on_the_runs": "A run of rough relaxations has up to four, with the time of all and the steps of the longest.", "run_times": ["rough r²SCAN relaxations of a search, in our DFT code, 9 runs (162 atoms): 237 to 425 s each on 8 vCPUs (AMD EPYC, Intel Xeon).", "rough r²SCAN bands, with their saddles and descents, in our DFT code, 25 runs (162 atoms): 64 to 1,387 s each on 8 vCPUs (AMD EPYC).", "r²SCAN saddle search and single point, in our DFT code, 4 runs (162 atoms): 159 to 209 s each on 8 vCPUs (AMD EPYC).", "single points in HSE06, DD-PBE0, HISS, with the search for lower states, in our DFT code, 4 runs (162 atoms): 540 to 4,230 s each on 16 vCPUs (AMD EPYC, Intel Xeon).", "HSE06 saddle search and single point, in our DFT code, 3 runs (162 atoms): 709 to 966 s each on 16 vCPUs (Intel Xeon).", "r²SCAN relaxation and single point, in our DFT code, 3 runs (162 atoms): 140 to 166 s each on 8 vCPUs (AMD EPYC).", "HSE06 relaxation and single point, in our DFT code (162 atoms): 1,007 s on 16 vCPUs (Intel Xeon).", "the whole cell's rough r²SCAN force constants, by finite differences, in our DFT code, 4 runs (162 atoms): 153 to 168 s each on one H200.", "single points in HSE06, DD-PBE0, HISS, with the search for lower states, in our DFT code, 2 runs (162 atoms): 35 to 37 s each on one H200.", "HSE06 relaxation and single point, in our DFT code, 2 runs (162 atoms): 18 to 19 s each on one H200.", "single point with r²SCAN, then the RPA, in our DFT code, 2 runs (162 atoms): 81 to 86 s each on one H100."]}